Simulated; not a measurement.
{"material": "P6₃/mmc Cr₂AlC(0001) on F-43m ZnTe(110)", "family": "metals on semiconductors and insulators", "design": {"substrate": "ZnTe", "film": "Cr2AlC", "fit": 1}, "method": "One abrupt interface between two stoichiometric slabs in vacuum, at 0 K, with the film strained to the substrate. Indices are on the axes of each space group's standard setting. Each crystal was relaxed beforehand in r²SCAN+rVV10 in VASP. The learned potential PET-MAD ranked its faces and endings, and with D3 chose the arrangement, and but for magnetic metals and some other magnets set the film's thinning and inner displacements and each slab's far face, which DFT holds as they are. r²SCAN+rVV10 in our DFT code (PAW, 480 eV, dipole correction) relaxed up to 6 Å on each side of the interface, and the same atoms of each slab alone, for up to three pairs of endings. The values are those of the pair with the highest work of separation less the cost of its two cuts, which is the potential's less what the bare slabs gain in DFT. Band edges are those of the unstrained bulk crystals in HSE06, plus any spin–orbit shift from r²SCAN in VASP, lined up by the atoms' potentials in each slab's middle, and followed to the interface along any field there.", "check_against_measurements": {"summary": "The barriers were compared with published measurements on 249 pairs, whatever face was measured and with a pair's two barriers related by its measured gap, and were 0.45 eV off for electrons and 0.53 for holes (root mean square), with the largest misses on wide gaps. Their differences between two substrates under one metal beat predicting none, though for electrons only narrowly without the gaps of over 5 eV, but those between two metals on one substrate didn't: they were 0.44 eV off against 0.38, though 70% of those measured at 0.2 eV or more had the right sign. The works were compared with those of 62 pairs, mostly from liquid drops on ceramics or glass and then raised by 28% (the median by which the solid metals' calculated surface energies exceed their liquids' measured surface tensions), and were 0.76 J/m² too high on average, most of all on nitrides, SiC and diamond, and their differences were worse than predicting none (1.04 against 0.54 J/m²). The dipole is unchecked. Where two metals' barriers were calculated to differ by 0.65 eV or more, the measured difference was typically a third of that, so a ranking of metals is the calculation's, and may not hold in real contacts. The 25 electron barriers that were calculated at 0.6 eV or less, with 1.5 eV or more for holes, were 0.5 eV too low on average. About a fifth of the library was added after this comparison: most of its magnets, ordered alloys and semimetals, every crystal of over 24 atoms, and those with Pr, Nd or a noble gas. Eleven electron barriers with those metals, seven of them Cr's, were then 0.77 eV off, or 0.43 without Cr on BN, which was 2.2 eV too low. Three more were stopped unfinished.", "properties": {"electron barrier": {"bar": "missed, with an error in a change of substrate of 0.63 eV, against a bar of 0.40 and 1.31 for predicting no change", "least_change_taken_as_resolved": "0.65 eV"}, "hole barrier": {"bar": "missed, with an error in a change of substrate of 0.80 eV, against a bar of 0.40 and 1.71 for predicting no change", "least_change_taken_as_resolved": "0.8 eV"}}, "failed": {"a barrier's change between two metals on one substrate": "an error of 0.44 eV, against a bar of 0.40 and 0.38 for predicting no change", "work of separation": "an error in a change of 1.04 J/m², against a bar of 0.45 and 0.54 for predicting no change"}}, "known_limit": "Against measurements of liquid metals on crystals with a gap, this method's works of separation did worse than predicting no change. They are those of ideal, clean faces, and can be many times the measured ones, above all on diamond, SiC and nitrides. Our DFT code often warns that a k-mesh, which is shifted off Γ, lacks the crystal's symmetry. For 107 bulk crystals with that warning, the HSE06 gaps were within 0.1 eV of VASP's. Its effect on the slabs is untested.", "warnings": ["Cr₂AlC is taken to have no magnetic order, and so has no spin here, whether or not r²SCAN would give it a moment.", "Nothing tests how far the two crystals would react in time, or whether this interface could be grown. Other faces, endings or oxygen contents can give very different values."], "caution": "Some of these results are doubtful; see the notes after them.", "substrate": {"formula": "ZnTe", "space_group": "F-43m", "lattice_lengths_A": [6.085, 6.085, 6.085], "face": "(110)", "cells_in_the_ending": 1, "outer_planes_before_relaxing": "ZnTe, ZnTe at 2.2 Å", "on_the_relaxed_bare_face": "each element's outermost atom lies at a depth of 0.0 Å for Te and 0.7 Å for Zn", "hse06_gap_eV": 2.03, "r2scan_rvv10_gap_without_spin_orbit_coupling_eV": 1.83, "spin_orbit_coupling_included": true, "bare_ionisation_energy_eV": 5.37, "bare_electron_affinity_eV": 3.34}, "film": {"formula": "Cr2AlC", "space_group": "P6_3/mmc", "lattice_lengths_A": [2.824, 2.824, 12.603], "face": "(0001)", "cells_in_the_ending": 1, "outer_planes_before_relaxing": "Cr, C at 1.1 Å, Cr at 2.1 Å", "on_the_relaxed_bare_face": "each element's outermost atom lies at a depth of 0.0 Å for Cr, 1.0 Å for C and 4.2 Å for Al", "note": "The lattice lengths are the unstrained crystal's, and the bare levels the strained film's.", "bare_work_function_eV": 4.72}, "fit": "15 cells of Cr₂AlC(0001) on 4 of ZnTe(110), with [11-20] along [1-10], in 104.7 Å² and 192 atoms; the film is strained by +1.6% and −0.5% in the plane and −0.5% along its normal", "values": {"electron_barrier_eV": 0.84, "hole_barrier_eV": 1.19, "work_of_separation_J_per_m2": 2.25, "shortest_distance_across_A": 2.45, "interface_dipole_eV": 0.54}, "standard_errors": {}, "definitions": {"electron_barrier_eV": "The substrate's conduction edge less the Fermi level.", "hole_barrier_eV": "The Fermi level less the substrate's valence edge.", "work_of_separation_J_per_m2": "The energy to part the interface into two relaxed slabs, with the film still strained.", "shortest_distance_across_A": "The shortest distance between an atom of the substrate and one of the film.", "interface_dipole_eV": "How far joining raises the film's levels against the substrate's, from where a common vacuum level puts them."}, "search": ["the learned potential PET-MAD, with D3's dispersion, relaxed 32 placings of 2 pairs of endings, and has a work of separation of 2.16 J/m² for this one", "ZnTe ends, before relaxing and in one cell of its face, in ZnTe, ZnTe at 2.2 Å", "Cr₂AlC ends, before relaxing and in one cell of its face, in Cr, C at 1.1 Å, Cr at 2.1 Å"], "other_endings": ["in the same DFT with Cr₂AlC ending in Al, Cr at 2.1 Å, which ranks 1.16 J/m² behind: electron barrier 0.68 eV, hole barrier 1.35 eV, dipole +0.50 eV and work of separation 1.02 J/m², with a bare work function of 4.52 eV for Cr₂AlC and Al–Zn nearest across (its joined cell's furthest atom, of Zn, moved 1.49 Å; less sure, for a rearranged joined cell and the start of a reaction or of mixing)"], "bonding": "shortest distance across 2.45 Å (Cr–Zn, the film's atom first); contacts within 1.17 times their covalent radii and 0.7 Å of both atoms' shortest: Cr–Zn 11.5 per nm² at 2.45–2.91 Å, Cr–Te 11.5 per nm² at 2.50–2.71 Å", "structure": {"cell_A": [[-8.606, 0.0, 0.0], [-4.303, -12.171, 0.0], [0.0, 0.0, 44.8]], "symbols": "Zn Te Zn Te Zn Te Zn Te Zn Te Zn Te Zn Te Zn Te Zn Te Zn Te Zn Te Zn Te Zn Te Zn Te Zn Te Zn Te Zn Te Zn Te Zn Te Zn Te Zn Te Zn Te Zn Te Zn Te Zn Te Zn Te Zn Te Zn Te Zn Te Zn Te Zn Te Zn Te Zn Te Zn Te Zn Te Zn Te Al Cr C Cr Al Cr C Cr Al Cr C Cr Al Cr C Cr Al Cr C Cr Al Cr C Cr Al Cr C Cr Al Cr C Cr Al Cr C Cr Al Cr C Cr Al Cr C Cr Al Cr C Cr Al Cr C Cr Al Cr C Cr Al Cr C Cr Al Cr C Cr Al Cr C Cr Al Cr C Cr Al Cr C Cr Al Cr C Cr Al Cr C Cr Al Cr C Cr Al Cr C Cr Al Cr C Cr Al Cr C Cr Al Cr C Cr Al Cr C Cr Al Cr C Cr Al Cr C Cr Al Cr C Cr", "substrate_atoms": 72, "positions_from_the_learned_potential_A": [[-8.61, -6.55, 7.98], [-6.46, -1.69, 7.25], [-6.46, -3.03, 9.51], [-8.61, -4.56, 9.62], [-8.61, -0.01, 11.76], [-6.45, -1.54, 11.72], [-6.45, -3.04, 13.89], [-8.61, -4.56, 13.89], [-8.61, -6.09, 16.04], [-6.45, -1.52, 16.04], [-6.45, -3.04, 18.19], [-8.61, -4.56, 18.19], [-8.59, -6.04, 20.35], [-6.46, -1.5, 20.3], [-6.45, -3.06, 22.35], [-8.63, -4.52, 22.55], [-7.86, -5.12, 25.0], [-6.46, -1.79, 24.78], [-4.31, -6.55, 7.98], [-2.15, -1.69, 7.25], [-2.15, -3.03, 9.51], [-4.31, -4.56, 9.62], [-4.3, -0.01, 11.76], [-2.15, -1.54, 11.72], [-2.15, -3.04, 13.89], [-4.3, -4.56, 13.89], [-4.3, -6.09, 16.04], [-2.15, -1.52, 16.04], [-2.15, -3.04, 18.19], [-4.3, -4.56, 18.19], [-4.32, -6.04, 20.35], [-2.15, -1.57, 20.37], [-2.15, -2.93, 22.64], [-4.28, -4.52, 22.55], [-5.05, -5.11, 25.01], [-2.15, -1.12, 24.79], [-4.31, -0.47, 7.98], [-6.46, -7.77, 7.25], [-6.46, -9.11, 9.51], [-8.61, -10.64, 9.62], [-8.61, -6.1, 11.76], [-6.45, -7.62, 11.72], [-6.45, -9.13, 13.89], [-8.61, -10.65, 13.89], [-4.3, 0.0, 16.04], [-6.45, -7.61, 16.04], [-6.45, -9.13, 18.19], [-8.61, -10.65, 18.19], [-4.28, -0.07, 20.25], [-6.45, -7.58, 20.38], [-6.45, -9.25, 22.39], [-8.62, -10.73, 22.38], [-8.99, -11.38, 24.9], [-6.45, -8.15, 24.83], [-8.61, -0.47, 7.98], [-10.76, -7.77, 7.25], [-10.76, -9.11, 9.51], [-4.31, -10.64, 9.62], [-4.3, -6.1, 11.76], [-10.76, -7.62, 11.72], [-10.76, -9.13, 13.89], [-4.3, -10.65, 13.89], [0.0, 0.0, 16.04], [-10.76, -7.61, 16.04], [-10.76, -9.13, 18.19], [-4.3, -10.65, 18.19], [-0.03, -0.07, 20.25], [-10.76, -7.53, 20.32], [-10.75, -9.25, 22.22], [-4.29, -10.73, 22.38], [-12.51, -11.4, 24.89], [-10.76, -8.67, 24.87], [-2.16, -4.12, 37.55], [-9.33, -4.92, 35.38], [-2.16, -5.73, 34.33], [-2.15, -4.1, 33.25], [-9.33, -4.9, 31.18], [-2.15, -4.07, 29.1], [-2.16, -5.72, 28.06], [-9.33, -4.93, 27.04], [-3.59, -1.68, 37.55], [-2.16, -2.49, 35.38], [-3.59, -3.3, 34.33], [-3.59, -1.67, 33.25], [-2.16, -2.45, 31.17], [-3.62, -1.67, 29.07], [-3.6, -3.29, 27.99], [-2.16, -2.47, 26.99], [-9.33, -11.42, 37.55], [-3.59, -0.05, 35.38], [-5.02, -0.86, 34.33], [-9.33, -11.4, 33.25], [-3.6, -0.02, 31.15], [-9.33, -11.4, 29.01], [-5.01, -0.86, 27.94], [-3.52, -0.08, 26.95], [-10.76, -8.98, 37.55], [-9.33, -9.79, 35.38], [-10.76, -10.6, 34.33], [-10.76, -8.97, 33.25], [-9.33, -9.78, 31.15], [-10.76, -8.98, 29.06], [-10.76, -10.59, 27.93], [-9.37, -9.75, 26.9], [-3.59, -6.55, 37.55], [-10.76, -7.36, 35.38], [-3.59, -8.16, 34.33], [-3.59, -6.54, 33.25], [-10.76, -7.35, 31.17], [-3.58, -6.55, 29.1], [-3.6, -8.15, 27.99], [-10.76, -7.33, 26.99], [-7.89, -4.12, 37.55], [-6.46, -4.92, 35.38], [-7.89, -5.73, 34.33], [-7.89, -4.1, 33.25], [-6.46, -4.9, 31.18], [-7.9, -4.08, 29.1], [-7.9, -5.72, 28.06], [-6.46, -4.94, 27.02], [-0.72, -1.68, 37.55], [-7.89, -2.49, 35.38], [-9.33, -3.3, 34.33], [-0.72, -1.67, 33.25], [-7.89, -2.46, 31.17], [-0.69, -1.67, 29.07], [-9.32, -3.29, 27.99], [-7.84, -2.51, 26.92], [-6.46, -11.42, 37.55], [-0.72, -0.05, 35.38], [-2.16, -0.86, 34.33], [-6.46, -11.4, 33.25], [-0.71, -0.02, 31.15], [-6.46, -11.37, 29.04], [-2.15, -0.88, 28.08], [-0.78, -0.08, 26.94], [-7.89, -8.98, 37.55], [-6.46, -9.79, 35.38], [-7.89, -10.6, 34.33], [-7.89, -8.97, 33.25], [-6.46, -9.77, 31.15], [-7.91, -8.99, 29.05], [-7.89, -10.59, 27.93], [-6.46, -9.72, 26.93], [-9.33, -6.55, 37.55], [-7.89, -7.36, 35.38], [-9.33, -8.16, 34.33], [-9.33, -6.54, 33.25], [-7.9, -7.35, 31.17], [-9.33, -6.55, 29.1], [-9.32, -8.15, 27.99], [-7.85, -7.31, 26.94], [-5.02, -4.12, 37.55], [-3.59, -4.92, 35.38], [-5.02, -5.73, 34.33], [-5.02, -4.1, 33.25], [-3.59, -4.9, 31.18], [-5.02, -4.08, 29.1], [-5.02, -5.72, 28.07], [-3.59, -4.93, 27.04], [-6.46, -1.68, 37.55], [-5.02, -2.49, 35.38], [-6.46, -3.3, 34.33], [-6.46, -1.67, 33.25], [-5.03, -2.46, 31.16], [-6.46, -1.63, 29.05], [-6.46, -3.29, 28.02], [-5.07, -2.51, 26.92], [-12.2, -11.42, 37.55], [-6.46, -0.05, 35.38], [-7.89, -0.86, 34.33], [-12.2, -11.4, 33.25], [-6.46, -0.03, 31.14], [-12.19, -11.4, 29.01], [-7.9, -0.86, 27.94], [-6.46, -0.09, 26.86], [-5.02, -8.98, 37.55], [-3.59, -9.79, 35.38], [-5.02, -10.6, 34.33], [-5.02, -8.97, 33.25], [-3.59, -9.78, 31.15], [-5.0, -8.99, 29.05], [-5.03, -10.59, 27.93], [-3.54, -9.75, 26.9], [-6.46, -6.55, 37.55], [-5.02, -7.36, 35.38], [-6.46, -8.16, 34.33], [-6.46, -6.54, 33.25], [-5.03, -7.35, 31.17], [-6.46, -6.54, 29.11], [-6.46, -8.15, 28.04], [-5.07, -7.31, 26.95]], "relaxed_positions_A": [[-8.61, -6.55, 7.98], [-6.46, -1.69, 7.25], [-6.46, -3.03, 9.51], [-8.61, -4.56, 9.62], [-8.61, -0.01, 11.76], [-6.45, -1.54, 11.72], [-6.45, -3.04, 13.89], [-8.61, -4.56, 13.89], [-8.61, -6.09, 16.04], [-6.45, -1.52, 16.04], [-6.45, -3.04, 18.19], [-8.61, -4.56, 18.19], [-8.6, -6.03, 20.4], [-6.46, -1.52, 20.3], [-6.46, -3.07, 22.39], [-8.64, -4.52, 22.6], [-7.78, -5.21, 24.98], [-6.46, -1.8, 24.81], [-4.31, -6.55, 7.98], [-2.15, -1.69, 7.25], [-2.15, -3.03, 9.51], [-4.31, -4.56, 9.62], [-4.3, -0.01, 11.76], [-2.15, -1.54, 11.72], [-2.15, -3.04, 13.89], [-4.3, -4.56, 13.89], [-4.3, -6.09, 16.04], [-2.15, -1.52, 16.04], [-2.15, -3.04, 18.19], [-4.3, -4.56, 18.19], [-4.32, -6.03, 20.4], [-2.15, -1.6, 20.38], [-2.15, -2.92, 22.72], [-4.27, -4.52, 22.6], [-5.14, -5.2, 24.98], [-2.16, -1.07, 24.83], [-4.31, -0.47, 7.98], [-6.46, -7.77, 7.25], [-6.46, -9.11, 9.51], [-8.61, -10.64, 9.62], [-8.61, -6.1, 11.76], [-6.45, -7.62, 11.72], [-6.45, -9.13, 13.89], [-8.61, -10.65, 13.89], [-4.3, 0.0, 16.04], [-6.45, -7.61, 16.04], [-6.45, -9.13, 18.19], [-8.61, -10.65, 18.19], [-4.27, -0.08, 20.27], [-6.46, -7.57, 20.37], [-6.46, -9.24, 22.41], [-8.62, -10.73, 22.38], [-9.0, -11.31, 24.92], [-6.46, -8.13, 24.84], [-8.61, -0.47, 7.98], [-10.76, -7.77, 7.25], [-10.76, -9.11, 9.51], [-4.31, -10.64, 9.62], [-4.3, -6.1, 11.76], [-10.76, -7.62, 11.72], [-10.76, -9.13, 13.89], [-4.3, -10.65, 13.89], [0.0, 0.0, 16.04], [-10.76, -7.61, 16.04], [-10.76, -9.13, 18.19], [-4.3, -10.65, 18.19], [-0.04, -0.08, 20.27], [-10.76, -7.53, 20.32], [-10.76, -9.26, 22.24], [-4.3, -10.73, 22.38], [-12.51, -11.32, 24.92], [-10.76, -8.68, 24.88], [-2.16, -4.12, 37.5], [-9.33, -4.92, 35.33], [-2.16, -5.73, 34.28], [-2.15, -4.1, 33.21], [-9.33, -4.9, 31.14], [-2.15, -4.09, 29.07], [-2.16, -5.74, 28.04], [-9.36, -4.93, 27.01], [-3.59, -1.68, 37.5], [-2.16, -2.49, 35.33], [-3.59, -3.3, 34.28], [-3.59, -1.67, 33.21], [-2.16, -2.46, 31.14], [-3.61, -1.68, 29.05], [-3.61, -3.29, 27.96], [-2.16, -2.48, 26.99], [-9.33, -11.42, 37.5], [-3.59, -0.05, 35.33], [-5.02, -0.86, 34.28], [-9.33, -11.4, 33.21], [-3.6, -0.02, 31.12], [-9.33, -11.41, 29.0], [-5.02, -0.87, 27.95], [-3.54, -0.08, 26.94], [-10.76, -8.99, 37.5], [-9.33, -9.79, 35.33], [-10.76, -10.6, 34.28], [-10.76, -8.97, 33.21], [-9.33, -9.78, 31.13], [-10.76, -8.99, 29.07], [-10.76, -10.61, 27.92], [-9.37, -9.75, 26.91], [-3.59, -6.55, 37.5], [-10.76, -7.36, 35.33], [-3.59, -8.17, 34.28], [-3.59, -6.54, 33.21], [-10.76, -7.34, 31.14], [-3.59, -6.54, 29.08], [-3.6, -8.15, 27.99], [-10.76, -7.36, 27.01], [-7.89, -4.12, 37.5], [-6.46, -4.92, 35.33], [-7.89, -5.73, 34.28], [-7.89, -4.1, 33.21], [-6.46, -4.9, 31.14], [-7.9, -4.09, 29.08], [-7.9, -5.72, 28.03], [-6.46, -4.94, 27.02], [-0.72, -1.68, 37.5], [-7.89, -2.49, 35.33], [-9.33, -3.3, 34.28], [-0.72, -1.67, 33.21], [-7.89, -2.46, 31.14], [-0.71, -1.68, 29.05], [-9.31, -3.29, 27.96], [-7.84, -2.49, 26.95], [-6.46, -11.42, 37.5], [-0.72, -0.05, 35.33], [-2.16, -0.86, 34.28], [-6.46, -11.4, 33.21], [-0.72, -0.02, 31.12], [-6.46, -11.4, 29.02], [-2.16, -0.88, 28.05], [-0.77, -0.08, 26.94], [-7.89, -8.99, 37.5], [-6.46, -9.79, 35.33], [-7.89, -10.6, 34.28], [-7.89, -8.97, 33.21], [-6.46, -9.77, 31.13], [-7.91, -8.99, 29.04], [-7.9, -10.59, 27.91], [-6.46, -9.73, 26.94], [-9.33, -6.55, 37.5], [-7.89, -7.36, 35.33], [-9.33, -8.17, 34.28], [-9.33, -6.54, 33.21], [-7.9, -7.35, 31.14], [-9.33, -6.54, 29.08], [-9.32, -8.15, 27.99], [-7.86, -7.33, 26.96], [-5.02, -4.12, 37.5], [-3.59, -4.92, 35.33], [-5.02, -5.73, 34.28], [-5.02, -4.1, 33.21], [-3.59, -4.9, 31.14], [-5.01, -4.09, 29.08], [-5.01, -5.72, 28.03], [-3.56, -4.94, 27.01], [-6.46, -1.68, 37.5], [-5.02, -2.49, 35.33], [-6.46, -3.3, 34.28], [-6.46, -1.67, 33.21], [-5.03, -2.46, 31.14], [-6.46, -1.65, 29.06], [-6.46, -3.29, 28.01], [-5.07, -2.49, 26.95], [-12.2, -11.42, 37.5], [-6.46, -0.05, 35.33], [-7.89, -0.86, 34.28], [-12.2, -11.4, 33.21], [-6.46, -0.01, 31.12], [-12.19, -11.41, 29.0], [-7.9, -0.87, 27.95], [-6.46, -0.11, 26.88], [-5.02, -8.99, 37.5], [-3.59, -9.79, 35.33], [-5.02, -10.6, 34.28], [-5.02, -8.97, 33.21], [-3.59, -9.78, 31.13], [-5.01, -8.99, 29.04], [-5.02, -10.59, 27.9], [-3.55, -9.75, 26.91], [-6.46, -6.55, 37.5], [-5.02, -7.36, 35.33], [-6.46, -8.17, 34.28], [-6.46, -6.54, 33.21], [-5.02, -7.35, 31.14], [-6.46, -6.55, 29.08], [-6.46, -8.16, 28.03], [-5.06, -7.33, 26.96]], "largest_force_eV_per_A": 0.075}, "notes_on_the_results": {"warnings": ["The joined cell has rearranged, moving an atom of Zn in ZnTe by 1.3 Å, and another search could end elsewhere."]}, "run_times": ["structure search with the learned potential PET-MAD and D3 (192 atoms): 300 s on 16 vCPUs (AMD EPYC).", "r²SCAN+rVV10 potentials and edges of a bulk crystal in our DFT code (2 atoms): 4 s on 16 vCPUs (AMD EPYC).", "HSE06 band edges of a bulk crystal in our DFT code (2 atoms): 26 s on 16 vCPUs (Intel Xeon).", "r²SCAN+rVV10 relaxation of a slab in our DFT code, 5 runs (72 to 192 atoms): 70 to 1,704 s each on 16 vCPUs (Intel Xeon).", "r²SCAN+rVV10 single point of a slab in our DFT code, 2 runs (192 atoms): 424 to 507 s each on 60 vCPUs (Intel Xeon).", "r²SCAN+rVV10 single point of a slab in our DFT code, 3 runs (72 to 120 atoms): 141 to 229 s each on 16 vCPUs (Intel Xeon)."]}